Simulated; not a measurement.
{"series": "Adsorption of NH3 on monoclinic ZrO₂(001)", "what_changes": "how the surface is ended", "about": "These values are gathered from the members' own records, and the series may have further members that aren't given here. A pair of members is compared in the methods that have both. The methods disagree on it if two put it in opposite orders, each by more than any stated margin, and it's otherwise too close to tell if one is within that margin. Signs are counted likewise. A percentage is null where the mean size is within the margin. Agreement between methods doesn't show that they're right.", "quantities": [{"quantity": "adsorption energy, in eV", "methods_and_checks": ["Plane-wave PAW DFT, with one adsorbate in a periodic slab's cell. A learned potential proposed the poses, r²SCAN+rVV10 relaxed the best, and the other functionals took its lowest structure, which they relaxed again on metals and left as it was elsewhere, so another form may be lower in them. Each value is for the lowest structure found in which the adsorbate stays whole, counted from the clean slab and the free adsorbate, and is negative for binding. A member that reacted in every start, or in effect in its lowest structure, is missing. Reactions weren't searched for and no barrier was calculated, so a member with no remark on a lower product may be only metastable too. Members can also differ in their cell, as each one's coverage shows, and unlike surfaces in their slab's thickness and in how fully they're ended."], "members": [{"member": "bare monoclinic ZrO₂(001)", "note": "0.9 per nm²; N bonded to the surface's Zr at 2.39 Å, hydrogen-bonded; counted from a metastable form of the clean slab", "r²SCAN+rVV10": -1.51, "rev-vdW-DF2": -1.35, "RPBE-D3": -1.23, "HSE06-D3": -1.48, "ωB97M-V": -1.53}, {"member": "fluorinated monoclinic ZrO₂(001), with 7.5 bridging F per nm²", "note": "0.9 per nm²; N bonded to the surface's Zr at 2.37 Å, hydrogen-bonded; its class is unchecked against measurements", "r²SCAN+rVV10": -1.47, "rev-vdW-DF2": -1.34, "RPBE-D3": -1.26, "HSE06-D3": -1.44, "ωB97M-V": -1.48}, {"member": "hydroxylated monoclinic ZrO₂(001), with 7.5 bridging OH per nm²", "note": "0.9 per nm²; N bonded to the surface's Zr at 2.41 Å, hydrogen-bonded; its class is unchecked against measurements", "r²SCAN+rVV10": -1.11, "rev-vdW-DF2": -0.99, "RPBE-D3": -0.92, "HSE06-D3": -1.06, "ωB97M-V": -1.1}], "agreement": {"margin": 0.05, "all methods": {"on_each_member's_sign": {"agree": 3, "disagree": 0}, "on_each_pair's_order": {"agree": 2, "disagree": 0, "too_close_to_tell": 1}}, "rev-vdW-DF2 against r²SCAN+rVV10": {"on_each_member's_sign": {"agree": 3, "disagree": 0}, "on_each_pair's_order": {"agree": 2, "disagree": 0, "too_close_to_tell": 1}, "mean_difference": 0.137, "mean_absolute_difference_as_percent_of_the_mean_size": 10.0, "mean_absolute_difference_in_changes_between_members_as_percent_of_their_mean_size": 10.0}, "RPBE-D3 against r²SCAN+rVV10": {"on_each_member's_sign": {"agree": 3, "disagree": 0}, "on_each_pair's_order": {"agree": 2, "disagree": 0, "too_close_to_tell": 1}, "mean_difference": 0.227, "mean_absolute_difference_as_percent_of_the_mean_size": 16.6, "mean_absolute_difference_in_changes_between_members_as_percent_of_their_mean_size": 22.5}, "HSE06-D3 against r²SCAN+rVV10": {"on_each_member's_sign": {"agree": 3, "disagree": 0}, "on_each_pair's_order": {"agree": 2, "disagree": 0, "too_close_to_tell": 1}, "mean_difference": 0.0367, "mean_absolute_difference_as_percent_of_the_mean_size": 2.7, "mean_absolute_difference_in_changes_between_members_as_percent_of_their_mean_size": 5.0}, "ωB97M-V against r²SCAN+rVV10": {"on_each_member's_sign": {"agree": 3, "disagree": 0}, "on_each_pair's_order": {"agree": 2, "disagree": 0, "too_close_to_tell": 1}, "mean_difference": -0.00667, "mean_absolute_difference_as_percent_of_the_mean_size": 1.0, "mean_absolute_difference_in_changes_between_members_as_percent_of_their_mean_size": 7.5}}}]}